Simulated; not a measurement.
{"formula": "ZrPd4Pt3", "space_group": "Immm", "property": "Bader charges", "method": {"name": "r²SCAN, with Bader's analysis of the density", "program": "our DFT code", "known_error": "In our tests on over 100 crystals, our DFT code's and VASP's mean charges of an element differed by 0.01 e in the median, and by about 0.3 e at most, in perchlorates, where our DFT code's match a calculation with all the electrons."}, "notes": ["Sites are numbered by element in the order of the structure's list, and are given only where an element's atoms differ by 0.05 e or more.", "A Bader charge is not an oxidation state: in a salt it's usually smaller, and in an alloy it also counts how the atoms share the space.", "Our own script averages the atoms' charges, and gives any maximum of the density on a bond between two like atoms of a non-metal or metalloid to those atoms.", "Electrons between the atoms, as in an electride, count as an atom's unless the density has a maximum there.", "The values leave out spin–orbit coupling."], "structure": {"cell": {"a": 3.943, "b": 4.03, "c": 15.748}, "sites": [["Zr", "2a", 0, 0, 0], ["Pd", "4i", 0, 0, 0.2528], ["Pd", "4j", 0.5, 0, 0.1256], ["Pt", "2c", 0.5, 0.5, 0], ["Pt", "4j", 0.5, 0, 0.3762]], "relaxed_in": "r²SCAN", "starting_structure": "a guess, made by putting other elements into another crystal's structure, and relaxing or resizing it with learned potentials"}, "values": {"mean_charges_e": {"Zr": 1.93, "Pd": -0.08, "Pt": -0.54}, "charges_of_unlike_sites_e": {"Pd1": 0.0, "Pd2": -0.16, "Pt1": -0.64, "Pt2": -0.49}, "mean_basin_volumes_Å3": {"Zr": 11.4, "Pd": 15.2, "Pt": 17.7}}, "ground_state": {"method": "r²SCAN", "program": "our DFT code", "energy_above_hull_meV_per_atom": 0, "magnetic_order": "none"}, "run_times": {"this_property": ["Our DFT code, r²SCAN single point with Bader charges (8 atoms, 720 k-points): 32 s on 4 vCPUs (AMD EPYC)."]}}